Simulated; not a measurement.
{"series": "Ordered monolayers: R = pentafluorophenyl; bare Mo(110); 2.86 molecules per nm²", "what_changes": "the head", "about": "These values are gathered from the members' own records, and the series may have further members that aren't given here. A pair of members is compared in the methods that have both. The methods disagree on it if two put it in opposite orders, each by more than any stated margin, and it's otherwise too close to tell if one is within that margin. Signs are counted likewise. A percentage is null where the mean size is within the margin. Agreement between methods doesn't show that they're right.", "quantities": [{"quantity": "the energy of the equation, per molecule, in eV", "methods_and_checks": ["Plane-wave PAW DFT in VASP 6.6.1, at 0 K with no vibrations. rev-vdW-DF2 relaxed the structures, and r²SCAN+rVV10, optB88-vdW and BEEF-vdW are single points on those. These calculations missed our marks against measured monolayers, as their changes of work function are off by 69 to 87%, mostly too negative, and their energies are unchecked. A second, harder search of 55 random layers found a packing over 0.1 eV lower for 3 of them, by up to 0.3 eV (16%). It moved their changes of work function, which depend strongly on the packing, by about 0.14 eV (12%) on average, and by up to 1.6 eV."], "members": [{"member": "R–PO(OH)₂ → RPO₃H* + ½ H₂", "note": "A ring has leant over, and binds the metal through its own carbons, so its values are unlike an upright layer's, which in BEEF-vdW is often the lower.", "rev-vdW-DF2": -3.18, "r²SCAN+rVV10": -3.5, "optB88-vdW": -3.28, "BEEF-vdW": -2.2}, {"member": "R–SH → RS* + ½ H₂", "note": "A ring has leant over, and binds the metal through its own carbons, so its values are unlike an upright layer's, which in BEEF-vdW is often the lower. Another packing fell 1.47 eV a molecule lower in rev-vdW-DF2, as its C–F bond parted, so this layer may not last.", "rev-vdW-DF2": -3.21, "r²SCAN+rVV10": -3.47, "optB88-vdW": -3.14, "BEEF-vdW": -2.52}], "agreement": {"margin": 0.1, "all methods": {"on_each_member's_sign": {"agree": 2, "disagree": 0}, "on_each_pair's_order": {"agree": 0, "disagree": 1}}, "r²SCAN+rVV10 against rev-vdW-DF2": {"on_each_member's_sign": {"agree": 2, "disagree": 0}, "on_each_pair's_order": {"agree": 0, "disagree": 0, "too_close_to_tell": 1}, "mean_difference": -0.29, "mean_absolute_difference_as_percent_of_the_mean_size": 9.1, "mean_absolute_difference_in_changes_between_members_as_percent_of_their_mean_size": null}, "optB88-vdW against rev-vdW-DF2": {"on_each_member's_sign": {"agree": 2, "disagree": 0}, "on_each_pair's_order": {"agree": 0, "disagree": 0, "too_close_to_tell": 1}, "mean_difference": -0.015, "mean_absolute_difference_as_percent_of_the_mean_size": 2.7, "mean_absolute_difference_in_changes_between_members_as_percent_of_their_mean_size": null}, "BEEF-vdW against rev-vdW-DF2": {"on_each_member's_sign": {"agree": 2, "disagree": 0}, "on_each_pair's_order": {"agree": 0, "disagree": 0, "too_close_to_tell": 1}, "mean_difference": 0.835, "mean_absolute_difference_as_percent_of_the_mean_size": 26.1, "mean_absolute_difference_in_changes_between_members_as_percent_of_their_mean_size": null}}}, {"quantity": "the change of work function, in eV", "methods_and_checks": ["Plane-wave PAW DFT in VASP 6.6.1, at 0 K with no vibrations. rev-vdW-DF2 relaxed the structures, and r²SCAN+rVV10, optB88-vdW and BEEF-vdW are single points on those. These calculations missed our marks against measured monolayers, as their changes of work function are off by 69 to 87%, mostly too negative, and their energies are unchecked. A second, harder search of 55 random layers found a packing over 0.1 eV lower for 3 of them, by up to 0.3 eV (16%). It moved their changes of work function, which depend strongly on the packing, by about 0.14 eV (12%) on average, and by up to 1.6 eV."], "members": [{"member": "R–PO(OH)₂ → RPO₃H* + ½ H₂", "note": "A ring has leant over, and binds the metal through its own carbons, so its values are unlike an upright layer's, which in BEEF-vdW is often the lower.", "rev-vdW-DF2": -0.19, "r²SCAN+rVV10": -0.27, "optB88-vdW": -0.12, "BEEF-vdW": 0.03}, {"member": "R–SH → RS* + ½ H₂", "note": "A ring has leant over, and binds the metal through its own carbons, so its values are unlike an upright layer's, which in BEEF-vdW is often the lower. Another packing fell 1.47 eV a molecule lower in rev-vdW-DF2, as its C–F bond parted, so this layer may not last.", "rev-vdW-DF2": 0.5, "r²SCAN+rVV10": 0.43, "optB88-vdW": 0.57, "BEEF-vdW": 0.71}], "agreement": {"margin": 0.3, "all methods": {"on_each_member's_sign": {"agree": 1, "disagree": 0, "too_close_to_tell": 1}, "on_each_pair's_order": {"agree": 1, "disagree": 0}}, "r²SCAN+rVV10 against rev-vdW-DF2": {"on_each_member's_sign": {"agree": 1, "disagree": 0, "too_close_to_tell": 1}, "on_each_pair's_order": {"agree": 1, "disagree": 0}, "mean_difference": -0.075, "mean_absolute_difference_as_percent_of_the_mean_size": 21.7, "mean_absolute_difference_in_changes_between_members_as_percent_of_their_mean_size": 1.4}, "optB88-vdW against rev-vdW-DF2": {"on_each_member's_sign": {"agree": 1, "disagree": 0, "too_close_to_tell": 1}, "on_each_pair's_order": {"agree": 1, "disagree": 0}, "mean_difference": 0.07, "mean_absolute_difference_as_percent_of_the_mean_size": 20.3, "mean_absolute_difference_in_changes_between_members_as_percent_of_their_mean_size": 0.0}, "BEEF-vdW against rev-vdW-DF2": {"on_each_member's_sign": {"agree": 1, "disagree": 0, "too_close_to_tell": 1}, "on_each_pair's_order": {"agree": 1, "disagree": 0}, "mean_difference": 0.215, "mean_absolute_difference_as_percent_of_the_mean_size": 62.3, "mean_absolute_difference_in_changes_between_members_as_percent_of_their_mean_size": 1.4}}}]}